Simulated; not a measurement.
{"series": "Ag clusters on hydroxylated monoclinic HfO₂(-111), with 2.3 terminal OH and 2.3 bridging OH per nm²", "what_changes": "the number of atoms", "about": "These values are gathered from the members' own records, and the series may have further members that aren't given here. A pair of members is compared in the methods that have both. The methods disagree on it if two put it in opposite orders, each by more than any stated margin, and it's otherwise too close to tell if one is within that margin. Signs are counted likewise. A percentage is null where the mean size is within the margin. Agreement between methods doesn't show that they're right.", "quantities": [{"quantity": "binding of the last atom, against a lone adatom, in eV", "methods_and_checks": ["Slab DFT in our DFT code, on the lowest flat and heaped clusters that a search with learned potentials and DFT found. Each semilocal method relaxed those, and any hybrid's or VASP's values are single points. A positive binding is a gain. One that breaks or much stretches a bond of the slab counts as reacted, and is used only where no other was found, or where most clusters react. A cluster is heaped if an atom sits on top of others, or stands over 1.2 Å above one and clearly further from the slab, so an upright one counts. Any other is called flat, and can be tilted, puckered or even three-dimensional. Either may be a saddle. This method missed our own marks against measurements. In r²SCAN+rVV10, dimers' binding on metals had a median error of 47% (0.09 eV; always guessing the measured median gives 34%), too strong in 6 of 14, with the right sign in 10 of 11 changes over 0.1 eV. Lone atoms' binding, nearly all on metals, had a median error of 26% (0.53 eV; always guessing the measured median gives 15%), too strong in 21 of 26, with the right sign in 48 of 62 changes over 0.1 eV. Whether the flat cluster of six is the lower gave the observed wetting in 50 of 59 pairs, and wrongly said 'wets' in 9 and 'does not wet' in 0, while guessing that metals alone are wetted gets 50. No nitride, silica or passivated face was among these. The search can miss a form's lowest cluster, and the slab, its mesh or a sheet's cell can be too small. A search of twice the effort from another seed, on 25 random pairs whose surface mostly stays intact, ended over 0.1 eV lower for 8 of 129 structures and as much higher for 1 (by at most 1.2 eV, or 11% of that one's binding against free atoms). It found 6 forms that the first hadn't, and missed 3. With a denser mesh (and a metal one layer thicker) or a wider sheet, the binding per atom of 12 clusters of four against free atoms moved by at most 0.09 eV (2%). Heaped less flat moved by at most 0.11 eV (10% of its mean size), but for one case whose new search missed the lowest heap, by 2.0 eV."], "members": [{"member": "2 atoms", "r²SCAN+rVV10": 1.83, "PBEsol": 2.01, "rev-vdW-DF2": 1.8, "HSE06+D3(BJ)": 1.76}, {"member": "3 atoms", "r²SCAN+rVV10": 0.81, "PBEsol": 0.86, "rev-vdW-DF2": 0.72}, {"member": "4 atoms", "r²SCAN+rVV10": 1.63, "PBEsol": 1.84, "rev-vdW-DF2": 1.59}, {"member": "5 atoms", "r²SCAN+rVV10": 1.11, "PBEsol": 1.2, "rev-vdW-DF2": 1.07}, {"member": "6 atoms", "r²SCAN+rVV10": 1.69, "PBEsol": 1.94, "rev-vdW-DF2": 1.77}], "agreement": {"margin": 0.05, "all methods": {"on_each_member's_sign": {"agree": 5, "disagree": 0}, "on_each_pair's_order": {"agree": 9, "disagree": 0, "too_close_to_tell": 1}}, "PBEsol against r²SCAN+rVV10": {"on_each_member's_sign": {"agree": 5, "disagree": 0}, "on_each_pair's_order": {"agree": 10, "disagree": 0}, "mean_difference": 0.156, "mean_absolute_difference_as_percent_of_the_mean_size": 11.0, "mean_absolute_difference_in_changes_between_members_as_percent_of_their_mean_size": 19.8}, "rev-vdW-DF2 against r²SCAN+rVV10": {"on_each_member's_sign": {"agree": 5, "disagree": 0}, "on_each_pair's_order": {"agree": 9, "disagree": 0, "too_close_to_tell": 1}, "mean_difference": -0.024, "mean_absolute_difference_as_percent_of_the_mean_size": 4.0, "mean_absolute_difference_in_changes_between_members_as_percent_of_their_mean_size": 13.4}}}, {"quantity": "energy per atom over the bulk metal, in eV", "methods_and_checks": ["Slab DFT in our DFT code, on the lowest flat and heaped clusters that a search with learned potentials and DFT found. Each semilocal method relaxed those, and any hybrid's or VASP's values are single points. A positive binding is a gain. One that breaks or much stretches a bond of the slab counts as reacted, and is used only where no other was found, or where most clusters react. A cluster is heaped if an atom sits on top of others, or stands over 1.2 Å above one and clearly further from the slab, so an upright one counts. Any other is called flat, and can be tilted, puckered or even three-dimensional. Either may be a saddle. This method missed our own marks against measurements. In r²SCAN+rVV10, dimers' binding on metals had a median error of 47% (0.09 eV; always guessing the measured median gives 34%), too strong in 6 of 14, with the right sign in 10 of 11 changes over 0.1 eV. Lone atoms' binding, nearly all on metals, had a median error of 26% (0.53 eV; always guessing the measured median gives 15%), too strong in 21 of 26, with the right sign in 48 of 62 changes over 0.1 eV. Whether the flat cluster of six is the lower gave the observed wetting in 50 of 59 pairs, and wrongly said 'wets' in 9 and 'does not wet' in 0, while guessing that metals alone are wetted gets 50. No nitride, silica or passivated face was among these. The search can miss a form's lowest cluster, and the slab, its mesh or a sheet's cell can be too small. A search of twice the effort from another seed, on 25 random pairs whose surface mostly stays intact, ended over 0.1 eV lower for 8 of 129 structures and as much higher for 1 (by at most 1.2 eV, or 11% of that one's binding against free atoms). It found 6 forms that the first hadn't, and missed 3. With a denser mesh (and a metal one layer thicker) or a wider sheet, the binding per atom of 12 clusters of four against free atoms moved by at most 0.09 eV (2%). Heaped less flat moved by at most 0.11 eV (10% of its mean size), but for one case whose new search missed the lowest heap, by 2.0 eV."], "members": [{"member": "2 atoms", "r²SCAN+rVV10": 1.38, "PBEsol": 1.43, "rev-vdW-DF2": 1.25}, {"member": "3 atoms", "r²SCAN+rVV10": 1.42, "PBEsol": 1.48, "rev-vdW-DF2": 1.31}, {"member": "4 atoms", "r²SCAN+rVV10": 1.23, "PBEsol": 1.26, "rev-vdW-DF2": 1.12}, {"member": "5 atoms", "r²SCAN+rVV10": 1.22, "PBEsol": 1.26, "rev-vdW-DF2": 1.11}, {"member": "6 atoms", "r²SCAN+rVV10": 1.12, "PBEsol": 1.13, "rev-vdW-DF2": 0.99}], "agreement": {"margin": 0.04, "all methods": {"on_each_member's_sign": {"agree": 5, "disagree": 0}, "on_each_pair's_order": {"agree": 8, "disagree": 0, "too_close_to_tell": 2}}, "PBEsol against r²SCAN+rVV10": {"on_each_member's_sign": {"agree": 5, "disagree": 0}, "on_each_pair's_order": {"agree": 8, "disagree": 0, "too_close_to_tell": 2}, "mean_difference": 0.038, "mean_absolute_difference_as_percent_of_the_mean_size": 3.0, "mean_absolute_difference_in_changes_between_members_as_percent_of_their_mean_size": 15.8}, "rev-vdW-DF2 against r²SCAN+rVV10": {"on_each_member's_sign": {"agree": 5, "disagree": 0}, "on_each_pair's_order": {"agree": 8, "disagree": 0, "too_close_to_tell": 2}, "mean_difference": -0.118, "mean_absolute_difference_as_percent_of_the_mean_size": 9.3, "mean_absolute_difference_in_changes_between_members_as_percent_of_their_mean_size": 7.9}}}, {"quantity": "heaped less flat, for the whole cluster (positive if flat is lower), in eV", "methods_and_checks": ["Slab DFT in our DFT code, on the lowest flat and heaped clusters that a search with learned potentials and DFT found. Each semilocal method relaxed those, and any hybrid's or VASP's values are single points. A positive binding is a gain. One that breaks or much stretches a bond of the slab counts as reacted, and is used only where no other was found, or where most clusters react. A cluster is heaped if an atom sits on top of others, or stands over 1.2 Å above one and clearly further from the slab, so an upright one counts. Any other is called flat, and can be tilted, puckered or even three-dimensional. Either may be a saddle. This method missed our own marks against measurements. In r²SCAN+rVV10, dimers' binding on metals had a median error of 47% (0.09 eV; always guessing the measured median gives 34%), too strong in 6 of 14, with the right sign in 10 of 11 changes over 0.1 eV. Lone atoms' binding, nearly all on metals, had a median error of 26% (0.53 eV; always guessing the measured median gives 15%), too strong in 21 of 26, with the right sign in 48 of 62 changes over 0.1 eV. Whether the flat cluster of six is the lower gave the observed wetting in 50 of 59 pairs, and wrongly said 'wets' in 9 and 'does not wet' in 0, while guessing that metals alone are wetted gets 50. No nitride, silica or passivated face was among these. The search can miss a form's lowest cluster, and the slab, its mesh or a sheet's cell can be too small. A search of twice the effort from another seed, on 25 random pairs whose surface mostly stays intact, ended over 0.1 eV lower for 8 of 129 structures and as much higher for 1 (by at most 1.2 eV, or 11% of that one's binding against free atoms). It found 6 forms that the first hadn't, and missed 3. With a denser mesh (and a metal one layer thicker) or a wider sheet, the binding per atom of 12 clusters of four against free atoms moved by at most 0.09 eV (2%). Heaped less flat moved by at most 0.11 eV (10% of its mean size), but for one case whose new search missed the lowest heap, by 2.0 eV."], "members": [{"member": "3 atoms", "r²SCAN+rVV10": 0.33, "PBEsol": 0.17, "rev-vdW-DF2": 0.2}, {"member": "4 atoms", "r²SCAN+rVV10": 0.42, "PBEsol": 0.38, "rev-vdW-DF2": 0.22, "HSE06+D3(BJ)": 0.35}, {"member": "5 atoms", "r²SCAN+rVV10": 0.25, "PBEsol": 0.17, "rev-vdW-DF2": 0.19}, {"member": "6 atoms", "r²SCAN+rVV10": -0.3, "PBEsol": -0.39, "rev-vdW-DF2": -0.35, "HSE06+D3(BJ)": -0.24}], "agreement": {"margin": 0.05, "all methods": {"on_each_member's_sign": {"agree": 4, "disagree": 0}, "on_each_pair's_order": {"agree": 3, "disagree": 0, "too_close_to_tell": 3}}, "PBEsol against r²SCAN+rVV10": {"on_each_member's_sign": {"agree": 4, "disagree": 0}, "on_each_pair's_order": {"agree": 5, "disagree": 0, "too_close_to_tell": 1}, "mean_difference": -0.0925, "mean_absolute_difference_as_percent_of_the_mean_size": 28.5, "mean_absolute_difference_in_changes_between_members_as_percent_of_their_mean_size": 16.5}, "rev-vdW-DF2 against r²SCAN+rVV10": {"on_each_member's_sign": {"agree": 4, "disagree": 0}, "on_each_pair's_order": {"agree": 3, "disagree": 0, "too_close_to_tell": 3}, "mean_difference": -0.11, "mean_absolute_difference_as_percent_of_the_mean_size": 33.8, "mean_absolute_difference_in_changes_between_members_as_percent_of_their_mean_size": 23.2}, "HSE06+D3(BJ) against r²SCAN+rVV10": {"on_each_member's_sign": {"agree": 2, "disagree": 0}, "on_each_pair's_order": {"agree": 1, "disagree": 0}, "mean_difference": -0.005, "mean_absolute_difference_as_percent_of_the_mean_size": 18.1, "mean_absolute_difference_in_changes_between_members_as_percent_of_their_mean_size": 18.1}}}]}